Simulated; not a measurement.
{"formula": "Ra(XeF2)5(AsF6)2", "space_group": "Fmmm", "property": "orbital make-up of the electronic states", "method": {"name": "r²SCAN, with Löwdin's projections of the states", "program": "our DFT code", "known_error": "In our tests on 61 crystals, our DFT code and VASP agreed within 0.05 eV on a centre and 1 point on a share nine times in ten, but another choice of orbitals often changes a share by 10 to 60% of itself, and typically moves a centre by 0.1 eV, or by 0.3 for an early metal's d and 0.7 for a metal's p."}, "notes": ["Our DFT code projects the states on free atoms' orbitals, made orthogonal by Löwdin's method, and our own script averages over energy, so counts and shares are approximate.", "A shell's centre is the mean energy of the middle 80% of its filled states, over all its element's atoms, and its marks are the means around their 10% and 90% points. Its count includes its share of the bonds, so a formally empty shell has one too.", "What a shell has below the lowest energy that is counted, as in the 2s bands of N, O and F, is left out, so its count can be short.", "Energies are from the valence-band top, and states are counted down to −12 eV, or −17 for As 4s. A shell may have gaps between its marks, so its centre is a mean and needn't be a level. Weight in a distant band can pull a mark far out, and the centre too.", "The shares of the highest filled and the lowest empty state are means over any states that are degenerate with them. Those within 0.3 eV can differ, since a flatter band nearby can outweigh that state.", "The rest of the states lies in shells that aren't named, such as most elements' outer s, or in no orbital, as between the atoms. Most metals' empty p shells aren't projected on, so their neighbours' counts and shares take in part of that weight.", "The empty d shell of Ra is projected on for the shares, and not for the counts.", "The d shell of Ra is wide enough to take in part of the neighbours' states, so its weight in the filled states can be too high.", "These states are calculated without spin–orbit coupling, which would split Xe 5p.", "The remaining notes are on the crystal's structure and ground state.", "Nearly all the compounds of Ra from which the hull is built are copies of like elements' compounds, so a missing competing phase is likelier than usual.", "The gap of a halide in r²SCAN is typically 25 to 35% too narrow, by our tests."], "values": {"filled_shells": {"As 4s": {"electrons_per_atom": 0.6, "centre_eV": -9.51, "lower_mark_eV": -9.6, "upper_mark_eV": -9.3}, "As 4p": {"electrons_per_atom": 0.9, "centre_eV": -5.63, "lower_mark_eV": -5.9, "upper_mark_eV": -4.9}, "Xe 5p": {"electrons_per_atom": 4.6, "centre_eV": -2.35, "lower_mark_eV": -5.3, "upper_mark_eV": -0.4}, "F 2p": {"electrons_per_atom": 5.5, "centre_eV": -2.72, "lower_mark_eV": -5.4, "upper_mark_eV": -1.1}}, "shares_within_0.3_eV_of_the_valence_band_top_percent": {"Xe 5p": 50, "F 2p": 50, "the rest": 1}, "shares_within_0.3_eV_of_the_conduction_band_bottom_percent": {"Xe 5p": 58, "F 2p": 31, "Ra 6d": 2, "the rest": 9}, "shares_of_the_highest_filled_state_percent": {"F 2p": 50, "Xe 5p": 49, "the rest": 1}, "shares_of_the_lowest_empty_state_percent": {"Xe 5p": 57, "F 2p": 28, "Ra 6d": 1, "the rest": 14}}, "structure": {"cell": {"a": 11.953, "b": 13.708, "c": 13.898}, "sites": [["Ra", "4a", 0, 0, 0], ["As", "8e", 0.25, 0.25, 0], ["Xe", "4b", 0, 0, 0.5], ["Xe", "8c", 0, 0.25, 0.25], ["Xe", "8d", 0.25, 0, 0.25], ["F", "8i", 0, 0, 0.3554], ["F", "16m", 0, 0.1218, 0.1787], ["F", "16n", 0.1924, 0, 0.1143], ["F", "16o", 0.1305, 0.1759, 0], ["F", "32p", 0.1895, 0.1779, 0.4115]], "relaxed_in": "r²SCAN", "starting_structure": "a guess, made by putting other elements into another crystal's structure, with its cell estimated from like compounds, by learned potentials and a fit to DFT's volumes"}, "ground_state": {"method": "r²SCAN", "program": "our DFT code", "energy_above_hull_meV_per_atom": 0, "magnetic_order": "none"}, "run_times": {"this_property": ["Our DFT code, r²SCAN single point with density of states, 2 runs (30 atoms, 4×4×4 k-mesh, 8×8×8 k-mesh for the density of states): 92 s to 1.7 min each on 16 vCPUs (Intel Xeon).", "Of these, the runs added for the analysis of the shells (methods run: r²SCAN) used 25 vCPU-minutes.", "Of these, the runs added for the analysis of the band edges (methods run: r²SCAN) used 27 vCPU-minutes.", "A calculation may also rest on runs that weren't added for it."]}}